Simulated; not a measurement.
{"series": "O replaced by 2 F (1 for each (1×1) cell), on bare (0001) faces of the class: oxide", "what_changes": "the material, and with it the slab's cell and thickness", "about": "These values are gathered from the members' own records, and the series may have further members that aren't given here. A pair of members is compared in the methods that have both. The methods disagree on it if two put it in opposite orders, each by more than any stated margin, and it's otherwise too close to tell if one is within that margin. Signs are counted likewise. A percentage is null where the mean size is within the margin. Agreement between methods doesn't show that they're right.", "quantities": [{"quantity": "the mean energy of O(surface) + 2 HF(g) → 2 F(surface) + H₂O(g), in eV", "methods_and_checks": ["r²SCAN+rVV10, on the lowest structures that a search on learned potentials and DFT's relaxations found. A mean or a change counts from the starting surface. RPBE, rev-vdW-DF2 and HSE06 are single points on the r²SCAN+rVV10 structures and lattice, and of those only rev-vdW-DF2 has dispersion. The cell keeps the untreated lattice, so a modified layer can be strained. Energies have no zero-point, thermal or spin–orbit terms, and none is a barrier. These values haven't been checked against measurements."], "members": [{"member": "bare hexagonal La₂O₃(0001), at 7.5 per nm²", "note": "Back bonds broken in the cell, besides those of the atoms that were exchanged: 12. Added atoms that lie beneath a neighbour: 9. Atoms other than H, N, O, S and halogens that lie over 1.2 Å from the starting places that they best match: 9 La (up to 2.3 Å). With so many moved, another matching of the atoms could give far fewer broken and new bonds. New bonds among the surface's own atoms: 12 La–O.", "r²SCAN+rVV10": -3.46, "RPBE": -2.86, "rev-vdW-DF2": -3.15, "HSE06": -3.3}, {"member": "bare α-Al₂O₃(0001), at 5.1 per nm²", "note": "Back bonds broken in the cell, besides those of the atoms that were exchanged: 0. Added atoms that lie beneath a neighbour: 0. Atoms other than H, N, O, S and halogens that lie over 1.2 Å from the starting places that they best match: 3 Al (up to 5.7 Å). New bonds among the surface's own atoms: 7 Al–O.", "r²SCAN+rVV10": -2.78, "RPBE": -2.38, "rev-vdW-DF2": -2.55, "HSE06": -2.53}], "agreement": {"margin": 0.03, "all methods": {"on_each_member's_sign": {"agree": 2, "disagree": 0}, "on_each_pair's_order": {"agree": 1, "disagree": 0}}, "RPBE against r²SCAN+rVV10": {"on_each_member's_sign": {"agree": 2, "disagree": 0}, "on_each_pair's_order": {"agree": 1, "disagree": 0}, "mean_difference": 0.5, "mean_absolute_difference_as_percent_of_the_mean_size": 16.0, "mean_absolute_difference_in_changes_between_members_as_percent_of_their_mean_size": 29.4}, "rev-vdW-DF2 against r²SCAN+rVV10": {"on_each_member's_sign": {"agree": 2, "disagree": 0}, "on_each_pair's_order": {"agree": 1, "disagree": 0}, "mean_difference": 0.27, "mean_absolute_difference_as_percent_of_the_mean_size": 8.7, "mean_absolute_difference_in_changes_between_members_as_percent_of_their_mean_size": 11.8}, "HSE06 against r²SCAN+rVV10": {"on_each_member's_sign": {"agree": 2, "disagree": 0}, "on_each_pair's_order": {"agree": 1, "disagree": 0}, "mean_difference": 0.205, "mean_absolute_difference_as_percent_of_the_mean_size": 6.6, "mean_absolute_difference_in_changes_between_members_as_percent_of_their_mean_size": 13.2}}}, {"quantity": "the rise of the vacuum level over the slab's inside, in eV", "methods_and_checks": ["r²SCAN+rVV10, on the lowest structures that a search on learned potentials and DFT's relaxations found. A mean or a change counts from the starting surface. RPBE, rev-vdW-DF2 and HSE06 are single points on the r²SCAN+rVV10 structures and lattice, and of those only rev-vdW-DF2 has dispersion. The cell keeps the untreated lattice, so a modified layer can be strained. Energies have no zero-point, thermal or spin–orbit terms, and none is a barrier. These values haven't been checked against measurements. A rebuilt layer's shift of levels depends on the structure that its search ended in, which all the methods share. In 76 such layers a second search moved it by a mean 22% (0.24 eV) in r²SCAN+rVV10, and by up to 2 eV, with a change of sign. It moved 78 plain overlayers' shifts by a mean 4%, and seven of those by 0.05 to 0.5 eV."], "members": [{"member": "bare hexagonal La₂O₃(0001), at 7.5 per nm²", "r²SCAN+rVV10": -0.22, "RPBE": -0.11, "rev-vdW-DF2": -0.21, "HSE06": -0.24}, {"member": "bare α-Al₂O₃(0001), at 5.1 per nm²", "r²SCAN+rVV10": 1.45, "RPBE": 1.43, "rev-vdW-DF2": 1.37, "HSE06": 1.55}], "agreement": {"margin": 0.03, "all methods": {"on_each_member's_sign": {"agree": 2, "disagree": 0}, "on_each_pair's_order": {"agree": 1, "disagree": 0}}, "RPBE against r²SCAN+rVV10": {"on_each_member's_sign": {"agree": 2, "disagree": 0}, "on_each_pair's_order": {"agree": 1, "disagree": 0}, "mean_difference": 0.045, "mean_absolute_difference_as_percent_of_the_mean_size": 7.8, "mean_absolute_difference_in_changes_between_members_as_percent_of_their_mean_size": 7.8}, "rev-vdW-DF2 against r²SCAN+rVV10": {"on_each_member's_sign": {"agree": 2, "disagree": 0}, "on_each_pair's_order": {"agree": 1, "disagree": 0}, "mean_difference": -0.035, "mean_absolute_difference_as_percent_of_the_mean_size": 5.4, "mean_absolute_difference_in_changes_between_members_as_percent_of_their_mean_size": 5.4}, "HSE06 against r²SCAN+rVV10": {"on_each_member's_sign": {"agree": 2, "disagree": 0}, "on_each_pair's_order": {"agree": 1, "disagree": 0}, "mean_difference": 0.04, "mean_absolute_difference_as_percent_of_the_mean_size": 7.2, "mean_absolute_difference_in_changes_between_members_as_percent_of_their_mean_size": 7.2}}}]}